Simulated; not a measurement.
{"formula": "HfTi3Mn8", "space_group": "P3m1", "property": "altermagnetism and spin splitting", "method": {"name": "r²SCAN", "program": "dft", "known_error": "Its classing of a given order agreed with a second analysis for all 137 antiferromagnets in our tests, so it is as sure as the calculated order and structure."}, "notes": ["The values leave out spin–orbit coupling.", "The remaining notes are on the crystal's structure and ground state.", "r²SCAN can give a metal moments that are too large, or that the real one lacks, and can choose the wrong order."], "caution": "The crystal's structure or ground state is in some doubt; see the notes after the results.", "structure": {"cell": {"a": 5.033, "c": 8.006}, "sites": [["Hf", "1a", 0, 0, 0], ["Ti", "1a", 0, 0, 0.3674], ["Ti", "1b", "1/3", "2/3", 0.5013], ["Ti", "1b", "1/3", "2/3", 0.8566], ["Mn", "1c", "2/3", "1/3", 0.4321], ["Mn", "1c", "2/3", "1/3", 0.9306], ["Mn", "3d", 0.4944, 0.5056, 0.1854], ["Mn", "3d", 0.8383, 0.1617, 0.6783]], "relaxed_in": "r²SCAN", "starting_structure": "a guess, made by putting other elements into another crystal's structure, and relaxing or resizing it with learned potentials"}, "values": {"is_altermagnet": false, "largest_spin_moment_within_a_sphere_μB": 2.98}, "ground_state": {"method": "r²SCAN", "program": "dft", "energy_above_hull_meV_per_atom": 0, "magnetic_order": "antiferromagnetic"}, "notes_on_the_results": {"notes": ["In the calculated order, spins are opposed in 2/3 of the Mn3–Mn3 pairs at 2.43 Å and in 2/3 of the Mn4–Mn4 pairs at 2.44 Å. An element's sites are numbered as they come in the structure. The real crystal's pattern can be another.", "It isn't an altermagnet, since a translation takes one spin's atoms to the other's, which makes the two spins' bands the same at every k-point. None of the orders that were searched is one.", "The remaining notes are on the crystal's structure and ground state.", "A non-collinear magnetic order, of which none was calculated, is likely to be lower.", "In its magnetic order, a distortion strains the crystal by up to 1.5% and shifts atoms by up to 0.10 Å, which is averaged out in the structure that is given."]}}